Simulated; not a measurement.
{"formula": "FrCuScF6", "space_group": "Imma", "property": "relaxed structure and formation energy", "method": {"name": "r²SCAN", "program": "dft", "known_error": "On oxides and halides in our tests, it missed measured formation enthalpies by 0.07 eV per atom and volumes by 1% on average."}, "notes": ["A learned potential took the relaxation's first steps, and DFT finished it. No distortion of lower symmetry was looked for, except any that an order of spins or orbitals brings, so the crystal may be unstable against one.", "The values with spin–orbit coupling rest on a further run, with no atom moved and the spins started along c. All the others leave it out.", "The hull is built from a list of measured and predicted phases of these elements, in the same method. Most of those were relaxed by a learned potential and then loosely by DFT, which in a few left the potential's cell as it was.", "A label such as F1 counts that element's sites, in the structure's order.", "Our list of phases has no other structure of this formula, so none was compared.", "Nearly all the compounds of Fr from which the hull is built are copies of like elements' compounds, so a missing competing phase is likelier than usual.", "Francium has no stable isotope, so this crystal is radioactive.", "r²SCAN can choose the wrong magnetic order, or give one to a crystal that really has none."], "caution": "Some of these results are doubtful; see the notes after them.", "structure": {"cell": {"a": 7.195, "b": 7.713, "c": 10.841}, "sites": [["Fr", "4e", 0, 0.25, 0.6073], ["Cu", "4c", 0.25, 0.25, 0.25], ["Sc", "4a", 0, 0, 0], ["F", "4e", 0, 0.25, 0.3025], ["F", "4e", 0, 0.25, 0.9349], ["F", "16j", 0.2009, 0.0567, 0.1204]], "relaxed_in": "r²SCAN", "before_relaxation": {"source": "a guess, made by putting other elements into another crystal's structure, with its cell estimated from like compounds, by learned potentials and a fit to DFT's volumes", "space_group": "Imma", "cell": {"a": 7.293, "b": 7.694, "c": 10.849}, "sites": [["Fr", "4e", 0, 0.25, 0.6141], ["Cu", "4c", 0.25, 0.25, 0.25], ["Sc", "4a", 0, 0, 0], ["F", "4e", 0, 0.25, 0.2947], ["F", "4e", 0, 0.25, 0.9305], ["F", "16j", 0.2032, 0.0561, 0.1195]]}}, "values": {"formation_energy_eV_per_atom": -3.2, "energy_above_hull_meV_per_atom": 0, "band_gap_eV": 1.15, "gap_is_direct": false, "least_direct_gap_eV": 1.22, "density_g_per_cm3": 4.92, "volume_Å3_per_atom": 16.71, "magnetic_order": "antiferromagnetic", "kind_of_order_is_decided_in_this_method": true, "net_moment_μB_per_formula_unit": 0.0, "formation_energy_with_spin_orbit_eV_per_atom": -3.2, "band_gap_with_spin_orbit_eV": 1.14, "dimensions_of_bonding": 3, "is_polar": false, "nearest_neighbours_Å": {"Cu–F": 1.89, "Sc–F": 2.0, "Fr–F": 3.2}, "neighbours": {"Fr": "12 F at 3.20 to 3.63 Å [6 more F at 3.98 to 4.05 Å]", "Cu": "6 F (2 at 1.89 and 4 at 2.08 Å) [CuF₆ octahedron, uneven bonds]", "Sc": "6 F (4 at 2.00 and 2 at 2.05 Å) [ScF₆ octahedron]", "F1": "2 Cu at 1.89 Å (145° apart) and 1 Fr at 3.30 Å", "F2": "2 Sc at 2.05 Å (140° apart) and 3 Fr (1 at 3.55 and 2 at 3.63 Å)", "F3": "1 Sc at 2.00 Å, 1 Cu at 2.08 Å (Sc–F–Cu 136°) and 2 Fr at 3.20 and 3.60 Å"}, "shortest_distances_of_other_pairs_Å": {"Cu–Cu": 3.6, "Cu–Sc": 3.78, "Sc–Sc": 3.86}, "lowest_mixture_of_other_formulas": [{"formula": "FrSc3F10", "space_group": "Pmma", "share_of_atoms": 0.518, "formation_energy_eV_per_atom": -4.111, "structure_is_by_analogy": true}, {"formula": "FrCu2F5", "space_group": "P2_1/c", "share_of_atoms": 0.333, "formation_energy_eV_per_atom": -2.141, "structure_is_by_analogy": true}, {"formula": "Fr7Cu6F19", "space_group": "P2_1/c", "share_of_atoms": 0.148, "formation_energy_eV_per_atom": -2.35, "structure_is_by_analogy": true}], "energy_above_that_mixture_meV_per_atom": -6}, "notes_on_the_results": {"notes": ["Through its 6 F, Cu shares corners with 2 Cu (Cu–F–Cu 145°) and 4 Sc. Through its 6 F, Sc shares corners with 4 Cu and 2 Sc (Sc–F–Sc 140°). That count leaves out Fr.", "The formation energy is relative to bcc Fr (a calculated form, as the solid has never been made), fcc Cu, hcp Sc (ferromagnetic in r²SCAN, unlike the real metal; the moments lower that metal by about 40 meV per Sc atom) and F₂ molecules.", "The relaxed crystal is itself among the listed phases, one built by analogy with a form of CsCuScF₆.", "The band gap is indirect, from the zone-boundary point k = (0, 0, 1) to the zone-boundary point k = (0.5, 0, 0.5). The least direct gap lies at the zone-boundary point k = (0.5, 0, 0.5). Here k is in the reciprocal axes of the conventional cell.", "Without a U, the gap in r²SCAN of a compound with moments on an open d shell can be several times too narrow."]}, "run_times": {"relaxation_and_ground_state": ["The learned potential PET-MAD, first guess at the structure, which DFT may not use (18 atoms): 8 s on 4 vCPUs (AMD EPYC).", "r²SCAN single point, 6 runs (18 atoms): from 19 s (48 k-points, light settings) to 78 s (45 k-points, spin-polarised) on 4 vCPUs (Intel Xeon), summing to 5.2 min.", "r²SCAN single point, 8 runs (spin-polarised): from 24 s (36 atoms, 24 k-points, light settings) to 69 s (18 atoms, 192 k-points) on 16 vCPUs, summing to 4.6 min.", "r²SCAN relaxation, 2 runs (18 atoms, spin-polarised): 76 s (45 k-points, 5 steps) and 1.9 min (72 k-points, 7 steps) on 16 vCPUs (Intel Xeon).", "r²SCAN single point with band energies, 4 runs (18 atoms, spin-polarised): from 24 s (3×3×3 k-mesh, bands at 14 k-points) to 85 s (128 k-points, bands at 77 k-points) on 16 vCPUs (Intel Xeon), summing to 3.3 min.", "r²SCAN+SOC single point with band energies (18 atoms, 3×3×3 k-mesh, bands at 14 k-points): 72 s on 16 vCPUs (Intel Xeon).", "Together these used 3.7 vCPU-hours."]}}